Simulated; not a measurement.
{"material": "amorphous As₂₈Si₁₆Se₅₆", "family": "chalcogenide glasses", "design": {"Ge": 0, "As": 28, "Sb": 0, "Si": 16, "Ga": 0, "chalcogens": {"Se": 100}}, "nominal_atomic_percent": {"As": 28, "Si": 16, "Se": 56.0}, "method": "One small cell of this glass, which a learned potential quenched from the melt. r²SCAN-D3 in the DFT code relaxed the atoms without spin, in a cell whose volume the potential had set, and HSE06 was run on the result. A gap lies between a cell's highest filled and lowest empty levels at Γ. The gap without tail states leaves about four orbitals per hundred atoms out of each band. The formation energy is from the elements' crystals, with no correction. The quench is many orders of magnitude faster than any real melt's, and the glass has no hydrogen or pores, so a deposited film may be denser or lighter. This composition may crystallise or unmix when it is really melted. In tests r²SCAN-D3 lowered the potential's resting cells by 20 to 75 meV/atom, so the potential's structures are approximate.", "check_against_measurements": "None of these values has been checked against measurements.", "atoms_in_the_cell": {"As": 22, "Se": 44, "Si": 13}, "shows_crystalline_order": false, "formation_energy_ev_per_atom": -0.201, "r2scan_gap_ev": 1.733, "r2scan_gap_without_tail_states_ev": 2.105, "hse06_gap_ev": 2.226, "hse06_gap_without_tail_states_ev": 2.641, "relaxation": {"converged": true, "steps": 28, "energy_change_ev": -1.608, "largest_force_left_ev_per_angstrom": 0.052}, "structure_from_the_learned_potential": {"cubic_cell_side_angstrom": 13.591, "positions_angstrom": {"As": [[2.736, 1.739, 12.634], [6.216, 0.244, 3.649], [11.644, 11.149, 0.068], [11.616, 0.57, 9.224], [12.159, 2.41, 0.857], [12.371, 10.827, 4.574], [1.854, 13.251, 10.97], [12.894, 11.112, 11.483], [9.76, 8.801, 3.886], [10.446, 11.04, 3.037], [5.145, 1.081, 12.724], [7.084, 7.316, 6.666], [11.667, 6.14, 3.244], [4.689, 2.641, 9.451], [10.868, 0.434, 1.689], [11.49, 3.902, 4.39], [10.118, 13.059, 13.085], [3.66, 5.537, 3.815], [7.549, 4.45, 4.412], [1.021, 8.059, 4.502], [5.178, 0.367, 10.357], [1.144, 8.314, 10.189]], "Se": [[6.305, 9.981, 3.477], [4.718, 7.765, 6.732], [1.505, 11.363, 12.414], [3.528, 1.837, 7.473], [12.893, 13.586, 11.311], [8.175, 4.019, 9.179], [0.072, 6.931, 11.867], [3.117, 11.502, 3.13], [9.865, 5.582, 1.696], [1.603, 4.678, 4.823], [2.605, 6.57, 9.356], [5.992, 4.258, 6.273], [0.031, 9.588, 2.931], [6.363, 6.973, 10.028], [7.602, 0.498, 10.229], [3.162, 4.546, 1.65], [9.565, 4.413, 5.756], [13.373, 5.747, 1.579], [6.185, 3.255, 12.435], [8.023, 12.231, 0.338], [3.101, 7.848, 3.313], [11.883, 12.13, 7.918], [8.112, 10.416, 10.489], [1.498, 9.67, 6.327], [7.13, 6.849, 4.274], [13.524, 1.624, 8.213], [9.868, 2.99, 12.076], [6.423, 8.992, 13.226], [1.921, 11.914, 8.77], [4.292, 1.684, 3.883], [6.999, 0.78, 5.892], [11.294, 8.986, 5.724], [1.021, 13.29, 5.407], [10.215, 9.236, 13.342], [9.11, 12.207, 4.681], [12.792, 8.112, 8.696], [4.403, 9.885, 9.971], [7.727, 9.674, 7.032], [8.932, 1.841, 2.164], [0.396, 2.069, 2.447], [10.007, 6.716, 11.077], [12.046, 4.453, 9.329], [2.677, 3.127, 10.727], [4.432, 11.77, 6.386]], "Si": [[8.253, 10.283, 12.766], [4.493, 7.81, 9.001], [10.508, 3.478, 2.256], [7.878, 2.638, 10.989], [10.031, 4.546, 10.398], [8.1, 10.169, 4.867], [5.185, 2.16, 5.933], [5.1, 11.774, 4.22], [1.136, 4.234, 2.63], [0.358, 13.06, 7.587], [6.314, 9.072, 10.942], [12.121, 6.564, 10.234], [2.432, 11.496, 5.311]]}}, "structure_relaxed_by_dft": {"cubic_cell_side_angstrom": 13.591, "positions_angstrom": {"As": [[2.352, 2.275, 12.114], [6.73, 13.571, 3.852], [11.575, 11.082, 13.577], [10.88, 13.005, 8.088], [12.326, 2.248, 1.033], [12.599, 10.609, 4.33], [0.704, 0.863, 10.87], [12.434, 11.436, 11.255], [9.874, 8.662, 3.726], [10.523, 10.96, 2.977], [4.557, 1.191, 12.544], [7.086, 7.19, 6.886], [11.81, 6.15, 3.051], [4.786, 2.739, 9.2], [11.12, 0.287, 2.086], [11.889, 4.095, 4.51], [10.148, 13.139, 13.498], [4.005, 5.562, 3.351], [7.955, 4.456, 4.608], [1.245, 8.039, 4.022], [4.979, 0.473, 10.241], [0.805, 8.581, 10.051]], "Se": [[6.473, 9.849, 3.699], [4.749, 7.751, 6.728], [0.434, 12.758, 12.538], [3.734, 1.924, 7.19], [10.857, 13.098, 10.511], [8.304, 3.931, 9.493], [0.139, 7.339, 12.037], [3.371, 11.544, 3.165], [9.914, 5.301, 1.774], [2.138, 4.624, 4.57], [2.218, 6.988, 8.89], [6.396, 4.118, 6.414], [0.224, 9.559, 2.488], [5.99, 7.018, 10.177], [7.378, 0.439, 10.441], [3.342, 4.424, 1.282], [9.988, 4.486, 5.925], [0.019, 5.591, 1.501], [5.93, 3.192, 12.538], [7.994, 12.265, 0.528], [3.334, 7.876, 2.907], [12.584, 11.355, 7.7], [7.939, 10.428, 10.612], [1.601, 9.55, 6.001], [7.327, 6.792, 4.503], [12.362, 1.272, 7.547], [9.61, 2.823, 12.493], [6.204, 9.125, 13.32], [1.908, 13.241, 9.157], [4.915, 1.664, 3.748], [7.268, 0.577, 6.126], [11.594, 8.708, 5.433], [1.289, 13.335, 5.448], [10.031, 9.263, 13.507], [9.393, 12.0, 4.89], [12.346, 7.958, 8.939], [4.236, 10.008, 9.992], [8.088, 9.393, 7.152], [9.269, 1.706, 2.766], [0.611, 1.978, 2.546], [9.942, 6.572, 11.506], [12.215, 4.311, 10.156], [2.807, 3.64, 10.223], [4.544, 11.734, 6.518]], "Si": [[8.105, 10.337, 12.897], [4.275, 7.952, 8.948], [10.807, 3.354, 2.522], [7.711, 2.548, 11.23], [10.051, 4.387, 10.882], [8.361, 9.961, 4.983], [5.562, 2.072, 5.87], [5.314, 11.705, 4.377], [1.434, 4.093, 2.466], [0.32, 13.205, 7.505], [6.09, 9.145, 11.025], [12.069, 6.546, 10.698], [2.62, 11.477, 5.317]]}}, "run_times": ["a learned potential's quench at 0.5 K/ps in LAMMPS, 4 melts to a run, 4 runs (400 atoms): 5,694 to 7,908 s each on 4 vCPUs (AMD EPYC).", "a learned potential's quench of 6 small cells in LAMMPS (80 atoms): 277 s on 4 vCPUs (AMD EPYC).", "r²SCAN-D3 relaxation, 6 runs (78 to 80 atoms): 200 to 448 s each on 16 vCPUs (AMD EPYC).", "r²SCAN-D3 single point, 6 runs (78 to 80 atoms): 15 to 22 s each on 16 vCPUs (AMD EPYC, Intel Xeon).", "HSE06 single point, 6 runs (78 to 80 atoms): 26 to 45 s each on 16 vCPUs (AMD EPYC)."]}